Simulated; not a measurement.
{"series": "Adsorption of NO on bixbyite Y₂O₃(111)", "what_changes": "how the surface is ended", "about": "These values are gathered from the members' own records, and the series may have further members that aren't given here. A pair of members is compared in the methods that have both. The methods disagree on it if two put it in opposite orders, each by more than any stated margin, and it's otherwise too close to tell if one is within that margin. Signs are counted likewise. A percentage is null where the mean size is within the margin. Agreement between methods doesn't show that they're right.", "quantities": [{"quantity": "adsorption energy, in eV", "methods_and_checks": ["Plane-wave PAW DFT, with one adsorbate in a periodic slab's cell. A learned potential proposed the poses, r²SCAN+rVV10 relaxed the best, and the other functionals took its lowest structure, which they relaxed again on metals and left as it was elsewhere, so another form may be lower in them. Each value is for the lowest structure found in which the adsorbate stays whole, counted from the clean slab and the free adsorbate, and is negative for binding. A member that reacted in every start, or in effect in its lowest structure, is missing. Reactions weren't searched for and no barrier was calculated, so a member with no remark on a lower product may be only metastable too. Members can also differ in their cell, as each one's coverage shows, and unlike surfaces in their slab's thickness and in how fully they're ended."], "members": [{"member": "bare bixbyite Y₂O₃(111)", "note": "0.5 per nm²; N bonded to the surface's Y at 2.52 Å; its class is unchecked against measurements", "r²SCAN+rVV10": -0.63, "rev-vdW-DF2": -0.61, "RPBE-D3": -0.47, "HSE06-D3": -0.46, "ωB97M-V": -0.33}, {"member": "fluorinated bixbyite Y₂O₃(111), with 3.1 bridging F per nm²", "note": "0.5 per nm²; N bonded to the surface's Y at 2.78 Å; its class is unchecked against measurements", "r²SCAN+rVV10": -0.51, "rev-vdW-DF2": -0.47, "RPBE-D3": -0.33, "HSE06-D3": -0.33, "ωB97M-V": -0.25}, {"member": "hydroxylated bixbyite Y₂O₃(111), with 3.1 bridging OH per nm²", "note": "0.5 per nm²; O bonded to the surface's Y at 2.39 Å; its class is unchecked against measurements", "r²SCAN+rVV10": -0.63, "rev-vdW-DF2": -0.52, "RPBE-D3": -0.17, "HSE06-D3": -0.47, "ωB97M-V": -0.3}], "agreement": {"margin": 0.05, "all methods": {"on_each_member's_sign": {"agree": 3, "disagree": 0}, "on_each_pair's_order": {"agree": 1, "disagree": 1, "too_close_to_tell": 1}}, "rev-vdW-DF2 against r²SCAN+rVV10": {"on_each_member's_sign": {"agree": 3, "disagree": 0}, "on_each_pair's_order": {"agree": 1, "disagree": 0, "too_close_to_tell": 2}, "mean_difference": 0.0567, "mean_absolute_difference_as_percent_of_the_mean_size": 9.6, "mean_absolute_difference_in_changes_between_members_as_percent_of_their_mean_size": 75.0}, "RPBE-D3 against r²SCAN+rVV10": {"on_each_member's_sign": {"agree": 3, "disagree": 0}, "on_each_pair's_order": {"agree": 1, "disagree": 1, "too_close_to_tell": 1}, "mean_difference": 0.267, "mean_absolute_difference_as_percent_of_the_mean_size": 45.2, "mean_absolute_difference_in_changes_between_members_as_percent_of_their_mean_size": 250.0}, "HSE06-D3 against r²SCAN+rVV10": {"on_each_member's_sign": {"agree": 3, "disagree": 0}, "on_each_pair's_order": {"agree": 2, "disagree": 0, "too_close_to_tell": 1}, "mean_difference": 0.17, "mean_absolute_difference_as_percent_of_the_mean_size": 28.8, "mean_absolute_difference_in_changes_between_members_as_percent_of_their_mean_size": 16.7}, "ωB97M-V against r²SCAN+rVV10": {"on_each_member's_sign": {"agree": 3, "disagree": 0}, "on_each_pair's_order": {"agree": 1, "disagree": 0, "too_close_to_tell": 2}, "mean_difference": 0.297, "mean_absolute_difference_as_percent_of_the_mean_size": 50.3, "mean_absolute_difference_in_changes_between_members_as_percent_of_their_mean_size": 58.3}}}]}